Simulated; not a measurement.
{"film": "amorphous In–Zn oxide (In:Zn = 5:1)", "defect": "one added Cl", "series": "Added Cl atoms in amorphous In–Zn oxide (In:Zn = 5:1), from site to site", "method": "Plane-wave PAW DFT in our DFT code, at the one k-point (¼, ¼, ¼) and at the film's own fixed lattice. r²SCAN found the structures, with the middle of a smooth cutoff at 330 eV in the searches and then at 540 eV. HSE06, DD-PBE0 and HISS are single points at those structures, at 510 eV. DD-PBE0 has 1/ε∞ = 0.244 of exact exchange, by the film's calculated ε∞, and HISS is a double range-separated hybrid. An even number of electrons was relaxed without spin, and then tested for a lower magnetic state in r²SCAN, but not in the hybrids. \"HSE06, relaxed\" is no single point, but has each structure converged again in HSE06. At each charge DFT relaxed starting structures about the site. Where a first round of those gave a form of the wanted sort, with an even number of electrons, a learned potential proposed more. The lowest form of that sort was taken, which needn't be the lowest in the cell. Where hops were searched, it then settled, step by step, into any lower minimum that it reaches with its charge kept, either over less than 0.2 eV or, if that minimum is no hop away, by a way no higher than its lowest hop. The film wasn't annealed about it. Only the ion Cl⁻ was searched, between the film's atoms or in the place of an O that it pushes out. The first starts lay within about 3.5 Å of the chosen O, and were followed wherever they relaxed to. A hop moves the defect by over 1.5 Å, or changes which anions are bonded to each other. It keeps its charge all the way, and in r²SCAN has a barrier back of at least 0.15 eV. Ways on which the charge leaves for a band weren't aimed at, and don't count. A move of under 2.5 Å counts only if the ion both loses a metal and gains one. Changing places with an O was hardly searched. A hop may only cross the void that it's in, and leaving that can take several times as much, so the lowest doesn't show how mobile it is. A hop's barrier is r²SCAN's highest saddle over the start, with no zero-point energy or correction for images. Where it has several, those within 0.1 eV of that one were tested too, and some lower ones, as where its prefactor is large. Its rate adds the waiting time over any of them that lengthens the wait by a quarter or more in some method. An untested one may still be the slowest. A rate is along that one way, and counts no time in any minimum but the start. A hop's end may fall further. A single hop may be undone, so these aren't the activation energies of diffusion. Climbing-image nudged elastic bands (NEBs) ran towards the likeliest neighbouring minima. A saddle was sought at each hump, and any that converged was relaxed down both sides, until saddles, or NEBs with no hump, joined the two ends, or a few rounds had run. The lowest hops found are given, with each sort of end in turn. Rates are from harmonic transition-state theory with quantum modes and no thermal expansion, times Skodje and Truhlar's tunnelling factor for a parabolic barrier. A prefactor is one saddle's rate divided by exp(−barrier/kT), so it includes the zero-point energy, which the barrier leaves out. Every method's rate has r²SCAN's prefactor, in which any other mode within 15 cm⁻¹ of zero counts as 15. The modes are the whole cell's, at the lower cutoff. Structures and charges are r²SCAN's. A way that was still unjoined after a few rounds of NEBs was dropped, unless those put it under every joined hop, in which case more were run. In, Ga and Zn count as bonded to O, F or N within 2.65, 2.35 and 2.5 Å, and to Cl within 0.35 more. Two anions are bonded within 2.1 Å, or 2.3 with Cl. A metal's count of O leaves out an added O₂. Its bond to O is broken or made if it passes that length by 0.15 Å on both sides.", "film's_making": "The film is modelled by 7 cubic, periodic and stoichiometric cells of 174 atoms, with no surface and no hydrogen of their own. A learned potential cooled each from a melt, at 30 K/ps from 1,900 to 700 K, at no pressure. Most compositions were cooled more slowly, but those like this one then tend to crystallise. 1 more of this film's cells was dropped for beginning to crystallise. r²SCAN relaxed the cells to zero pressure, though a cube keeps a shear stress of about 1 GPa, and aged them: it put a vacancy (neutral, and +2) or a proton at each O, or a hydride beside each metal atom, relaxed, undid that and relaxed again, and kept any form that was over 0.04 eV lower with no O–O or metal–metal bond. A wider search can still find lower ones. A sputtered or ALD film isn't made so, and its structure may differ.", "known_errors": "At 14 sites of seven such defects in two compositions, r²SCAN's search was repeated with about twice the starts and paths. Two, of F and Cl in an O's place, found lower starts and hadn't ended. Of the others' 14 lowest barriers, eight stayed within 0.05 eV, and six fell, by 3 to 23%, so a lower hop is often missed. Converged again in cells four times as large, in r²SCAN at the lower cutoff, 13 barriers moved by 0.06 eV (root mean square; 4% of their mean), and one of them by about 20%. Another, which moves 26 atoms, didn't converge there. At the same structures, 94 r²SCAN barriers, none of them O₂'s, differed in VASP by 0.05 eV (root mean square; 4% of their mean), and the oxide ion's by 9%. Against the RPA at the same structures, 131 barriers of F, Cl, N₂ and the oxide ion differed by 8% in r²SCAN, 4% in HSE06, 5% in DD-PBE0 and 14% in HISS (root mean squares, over their mean of 1.3 eV). These defects' prefactors weren't tested, and nor was the harmonic approximation.", "lab_check": "We know of no measured barrier or rate that is surely this defect's, so these values are unchecked.", "cell": {"atoms": "In60 Zn12 O102", "side_Å": 13.25, "film's_density_g/cm³": 6.63}, "site": "cell 4, site 76, an O that was chosen at random, apart from its cell's others", "charges": [{"charge": "−1", "start": {"it_is": "a chloride ion", "its_anions": [{"atom": "Cl", "its_metals_(and_how_many_O_each_has)": "In at 2.65 Å (5 O), In at 2.73 Å (5 O), In at 2.81 Å (4 O)", "Bader_charge_e": -0.7}]}, "search": "21 relaxations at neighbouring places, 36 NEBs and 19 saddles, some of which may be the same", "hops": [{"hop": "Cl moves to another place", "its_move_Å": 2.55, "its_metals": {"kept": "In", "lost": "In2", "gained": "In4"}, "saddles_on_the_way": 3, "film's_change": {"furthest_move": "Cl by 2.55 Å", "move_over_0.5_Å": "1 Cl and 3 O", "bonds_broken": "3 In–O", "bonds_made": "3 In–O"}, "saddle": {"its_unstable_mode_moves_most": "O", "its_anions": [{"atom": "Cl", "its_metals_(and_how_many_O_each_has)": "In at 2.60 Å (5 O), In at 2.77 Å (5 O)", "Bader_charge_e": -0.7}], "moving_O's_metals": "In at 2.00 Å (5 O), In at 2.09 Å (5 O)", "atoms_within_3.5_Å_of_the_moving_O_xyz": "O 0.00 0.00 0.00; In -0.44 -0.76 1.79; In 0.74 1.51 -1.24; O 0.99 -0.57 -2.25; In 1.96 -1.82 -0.90; In -0.96 -0.94 -2.79; O 0.69 0.67 2.98; O -1.08 2.15 -2.02; O 1.98 2.44 0.12; O -2.14 -2.00 1.26; O 0.85 -3.04 0.57; O -1.78 -2.47 -1.45", "imaginary_wavenumber_cm⁻¹": 128}, "end": {"it_is": "a chloride ion", "its_anions": [{"atom": "Cl", "its_metals_(and_how_many_O_each_has)": "In at 2.77 Å (5 O), In at 2.84 Å (5 O), In at 2.91 Å (5 O), In at 2.94 Å (5 O), In at 2.94 Å (5 O)", "Bader_charge_e": -0.72}]}, "end_over_the_start_eV": {"r²SCAN": 0.54, "HSE06": 0.56, "DD-PBE0": 0.55, "HISS": 0.64, "HSE06, relaxed": 0.65}, "barrier_eV": {"r²SCAN": 0.7, "HSE06": 0.68, "DD-PBE0": 0.69, "HISS": 0.68, "HSE06, relaxed": 0.78}, "barrier's_range_across_methods": {"eV": 0.1, "percent_of_their_mean": 14}, "zero-point_change_eV": 0.0, "other_saddles_that_slow_it": [{"over_r²SCAN's_highest_eV": {"r²SCAN": -0.04, "HSE06": -0.02, "DD-PBE0": -0.02, "HISS": 0.02}, "imaginary_wavenumber_cm⁻¹": 52, "zero-point_change_eV": 0.02, "prefactor_THz": {"100 °C": 0.043, "250 °C": 0.045, "400 °C": 0.046}}], "rates": {"100 °C": {"prefactor_THz": 1.6, "log10_of_the_rate_per_second": {"r²SCAN": 1.6, "HSE06": 1.7, "DD-PBE0": 1.7, "HISS": 1.2, "HSE06, relaxed": 0.4}, "range_in_decades": 1.3}, "250 °C": {"prefactor_THz": 1.7, "log10_of_the_rate_per_second": {"r²SCAN": 4.2, "HSE06": 4.3, "DD-PBE0": 4.3, "HISS": 3.9, "HSE06, relaxed": 3.3}, "range_in_decades": 0.9}, "400 °C": {"prefactor_THz": 1.8, "log10_of_the_rate_per_second": {"r²SCAN": 5.7, "HSE06": 5.7, "DD-PBE0": 5.7, "HISS": 5.4, "HSE06, relaxed": 5.0}, "range_in_decades": 0.7}}, "notes": ["Its rates count the other saddle given too, while the barrier and the prefactor beside them are those of r²SCAN's highest alone. A height over it is from single points at both saddles, as the search left them, with spin tested only at a narrow gap. Relaxed HSE06 takes HSE06's."]}, {"hop": "Cl moves to another place", "its_move_Å": 4.37, "its_metals": {"kept": "none", "lost": "In3", "gained": "In3"}, "saddles_on_the_way": 2, "film's_change": {"furthest_move": "Cl by 4.37 Å", "move_over_0.5_Å": "1 Cl, 2 O and 1 Zn", "bonds_broken": "1 In–O and 2 Zn–O", "bonds_made": "3 In–O and 1 Zn–O"}, "saddle": {"its_unstable_mode_moves_most": "Cl", "its_anions": [{"atom": "Cl", "its_metals_(and_how_many_O_each_has)": "Zn at 2.46 Å (4 O), In at 2.72 Å (5 O), In at 2.88 Å (5 O)", "Bader_charge_e": -0.7}], "atoms_within_3.5_Å_of_the_moving_Cl_xyz": "Cl 0.00 0.00 0.00; Zn 2.11 -0.82 0.98; O -2.25 -0.92 1.00; In 1.66 1.21 -1.79; O -0.43 1.60 -2.18; O 2.76 -0.27 -0.74; In -1.96 0.09 -2.11; O 1.10 -1.03 2.61; In -0.95 -1.71 2.37; O 1.53 -0.55 -3.10", "imaginary_wavenumber_cm⁻¹": 106}, "end": {"it_is": "a chloride ion", "its_anions": [{"atom": "Cl", "its_metals_(and_how_many_O_each_has)": "In at 2.59 Å (5 O), In at 2.83 Å (5 O), In at 2.97 Å (6 O)", "Bader_charge_e": -0.69}]}, "end_over_the_start_eV": {"r²SCAN": 0.43, "HSE06": 0.43, "DD-PBE0": 0.43, "HISS": 0.41, "HSE06, relaxed": 0.52}, "barrier_eV": {"r²SCAN": 1.94, "HSE06": 2.08, "DD-PBE0": 2.07, "HISS": 2.28, "HSE06, relaxed": 2.14}, "barrier's_range_across_methods": {"eV": 0.33, "percent_of_their_mean": 16}, "zero-point_change_eV": -0.02, "rates": {"100 °C": {"prefactor_THz": 2.0, "log10_of_the_rate_per_second": {"r²SCAN": -14.0, "HSE06": -15.8, "DD-PBE0": -15.7, "HISS": -18.5, "HSE06, relaxed": -16.6}, "range_in_decades": 4.5}, "250 °C": {"prefactor_THz": 1.8, "log10_of_the_rate_per_second": {"r²SCAN": -6.5, "HSE06": -7.8, "DD-PBE0": -7.7, "HISS": -9.7, "HSE06, relaxed": -8.4}, "range_in_decades": 3.2}, "400 °C": {"prefactor_THz": 1.7, "log10_of_the_rate_per_second": {"r²SCAN": -2.3, "HSE06": -3.4, "DD-PBE0": -3.3, "HISS": -4.8, "HSE06, relaxed": -3.8}, "range_in_decades": 2.5}}}], "barriers_of_the_other_hops_that_were_found,_in_r²SCAN_at_the_lower_cutoff_eV": [2.12, 2.28]}], "note_on_the_runs": "A run of rough relaxations has up to four, with the time of all and the steps of the longest.", "run_times": ["rough r²SCAN relaxations of a search, in our DFT code, 6 runs (175 atoms): 258 to 1,148 s each on 4 vCPUs (AMD EPYC, AMD EPYC 9755, Intel Xeon).", "rough r²SCAN bands, with their saddles and descents, in our DFT code, 36 runs (175 atoms): 207 to 7,619 s each on 4 vCPUs (AMD EPYC, AMD EPYC 9755, Intel Xeon).", "r²SCAN saddle search and single point, in our DFT code, 2 runs (175 atoms): 317 to 322 s each on 8 vCPUs (Intel Xeon).", "single points in HSE06, DD-PBE0, HISS, with the search for lower states, in our DFT code, 4 runs (175 atoms): 40 to 45 s each on one H100.", "HSE06 saddle search and single point, in our DFT code, 2 runs (175 atoms): 30 to 47 s each on one H100.", "r²SCAN relaxation and single point, in our DFT code, 2 runs (175 atoms): 287 to 601 s each on 8 vCPUs (Intel Xeon).", "HSE06 relaxation and single point, in our DFT code, 2 runs (175 atoms): 22 to 35 s each on one H100.", "the whole cell's rough r²SCAN force constants, by finite differences, in our DFT code, 4 runs (175 atoms): 196 to 231 s each on one H100.", "single points in r²SCAN, HSE06, DD-PBE0, HISS, with the search for lower states, in our DFT code, 2 runs (175 atoms): 62 to 66 s each on one H100."]}